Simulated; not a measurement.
{"material": "P-4m2 AlGaAs₂(100) [zincblende (110)] on P-3m1 BaMg₂Bi₂(10-11)", "family": "junctions of semiconductors and insulators", "design": {"substrate": "BaMg2Bi2", "film": "AlGaAs2", "fit": 1}, "method": "One abrupt interface between two stoichiometric slabs in vacuum, at 0 K, with the film strained to the substrate. Indices are on the axes of each space group's standard setting. Each crystal was relaxed beforehand in r²SCAN+rVV10 in VASP. The learned potential PET-MAD ranked its faces and endings, and with D3 chose the arrangement, and but for magnetic metals and some other magnets set the film's thinning and inner displacements and each slab's far face, which DFT holds as they are. r²SCAN+rVV10 in our DFT code (PAW, 480 eV, dipole correction) relaxed up to 6 Å on each side of the interface, and the same atoms of each slab alone, for up to three pairs of endings. The values are those of the pair with the highest work of separation less the cost of its two cuts, which is the potential's less what the bare slabs gain in DFT. Band edges are those of the unstrained bulk crystals in HSE06, plus any spin–orbit shift, lined up by the atoms' potentials in each slab's middle, and followed to the interface along any field there. The spin–orbit shifts of BaMg₂Bi₂ are HSE06's own, on that build. They're how far the whole zone's edges move, against the mean potential, when the coupling is turned on. The spin–orbit shifts of AlGaAs₂ are from r²SCAN in VASP.", "check_against_measurements": {"summary": "The valence offsets were compared with published measurements on 103 pairs, whatever face was measured, and the conduction offsets on 40, many of them derived from measured gaps. They were 0.91 and 0.93 eV off (root mean square). Half of the valence offsets were within 0.38 eV, but 19 missed by over 1 eV, and the worst by 3.9 eV. Sorted afterwards, those with a face that is said to be made neutral by a partly filled plane, or with a warning of a field, did no better than predicting no change, and those with a gap of over 6 eV were about 1.2 eV off. The work and the dipole are unchecked. About a fifth of the library was added after this comparison: most of its magnets, ordered alloys and semimetals, every crystal of over 24 atoms, and those with Pr, Nd or a noble gas.", "properties": {"valence offset": {"bar": "missed, with a mean error in a change of 0.92 eV, against a bar of 0.35 and 1.76 for predicting no change", "least_change_taken_as_resolved": "0.95 eV"}, "conduction offset": {"bar": "missed, with a mean error in a change of 0.70 eV, against a bar of 0.35 and 1.42 for predicting no change", "least_change_taken_as_resolved": "0.95 eV"}}}, "warnings": ["Under this face, AlGaAs₂'s ordered cell has planes with unlike shares of Ga and Al, where a random alloy's are alike. So its bare levels and the values belong to this ordering and ending, and needn't be the alloy's.", "AlGaAs₂ is a small ordered cell, which stands for a crystal whose mixed atoms are usually disordered. Its gap and band edges may differ from a random one's by a few tenths of an eV.", "Nothing tests how far the two crystals would react in time, or whether this interface could be grown. Other faces, endings or oxygen contents can give very different values."], "caution": "Some of these results are doubtful; see the notes after them.", "substrate": {"formula": "BaMg2Bi2", "space_group": "P-3m1", "lattice_lengths_A": [4.86, 4.86, 8.248], "face": "(10-11)", "cells_in_the_ending": 1, "outer_planes_before_relaxing": "Mg, BaBi at 1.0 Å, Bi at 1.3 Å, Mg at 2.2 Å", "on_the_relaxed_bare_face": "each element's outermost atom lies at a depth of 0.0 Å for Mg, 0.3 Å for Bi and 0.6 Å for Ba", "hse06_gap_eV": 0.49, "r2scan_rvv10_gap_without_spin_orbit_coupling_eV": 1.05, "spin_orbit_coupling_included": true, "bare_ionisation_energy_eV": 3.27, "bare_electron_affinity_eV": 2.78}, "film": {"formula": "AlGaAs2", "space_group": "P-4m2", "lattice_lengths_A": [3.996, 3.996, 5.672], "face": "(100)", "cells_in_the_ending": 1, "outer_planes_before_relaxing": "AlAs, GaAs at 2.0 Å", "on_the_relaxed_bare_face": "each element's outermost atom lies at a depth of 0.0 Å for As, 0.7 Å for Al and 2.1 Å for Ga", "note": "The lattice lengths are the unstrained crystal's, and the bare levels the strained film's.", "hse06_gap_eV": 1.75, "r2scan_rvv10_gap_without_spin_orbit_coupling_eV": 1.46, "spin_orbit_coupling_included": true, "bare_ionisation_energy_eV": 5.4, "bare_electron_affinity_eV": 3.65}, "fit": "4 cells of AlGaAs₂(100) on 2 of BaMg₂Bi₂(10-11), with [02-1] along [2-1-1-3], in 90.0 Å² and 156 atoms; the film is strained by +4.0% and −4.5% in the plane and −0.6% along its normal", "values": {"valence_offset_eV": -1.03, "conduction_offset_eV": 0.23, "work_of_separation_J_per_m2": 0.61, "shortest_distance_across_A": 2.58, "interface_dipole_eV": 1.11, "alignment": "straddling (type I), with the lower conduction edge in BaMg₂Bi₂ and the higher valence edge in BaMg₂Bi₂"}, "standard_errors": {}, "definitions": {"valence_offset_eV": "The film's valence edge less the substrate's.", "conduction_offset_eV": "The film's conduction edge less the substrate's.", "work_of_separation_J_per_m2": "The energy to part the interface into two relaxed slabs, with the film still strained.", "shortest_distance_across_A": "The shortest distance between an atom of the substrate and one of the film.", "interface_dipole_eV": "How far joining raises the film's levels against the substrate's, from where a common vacuum level puts them."}, "search": ["the learned potential PET-MAD, with D3's dispersion, relaxed 32 placings of 2 pairs of endings, and has a work of separation of 0.64 J/m² for this one", "BaMg₂Bi₂ ends, before relaxing and in one cell of its face, in Mg, BaBi at 1.0 Å, Bi at 1.3 Å, Mg at 2.2 Å", "AlGaAs₂ ends, before relaxing and in one cell of its face, in AlAs, GaAs at 2.0 Å", "AlGaAs₂'s indices are on its ordered cell's axes, and its (100) is the (110) face of its parent zincblende"], "other_endings": ["in the same DFT with AlGaAs₂ ending in GaAs, AlAs at 2.0 Å, which ranks 0.10 J/m² behind: valence offset −1.11 eV, conduction offset +0.15 eV, dipole +1.11 eV and work of separation 0.51 J/m², with a bare ionisation energy of 5.49 eV for AlGaAs₂ and As–Mg nearest across (its joined cell's furthest atom, of Mg, moved 0.87 Å)"], "bonding": "shortest distance across 2.58 Å (As–Mg, the film's atom first); contacts within 1.17 times their covalent radii and 0.7 Å of both atoms' shortest: As–Mg 2.2 per nm² at 2.58–2.69 Å, Al–Bi 3.3 per nm² at 2.89–3.09 Å, Al–Mg 1.1 per nm² at 3.04 Å, As–Ba 3.3 per nm² at 3.40–3.53 Å, Al–Ba 1.1 per nm² at 3.56 Å", "structure": {"cell_A": [[2.43, 9.26, 0.0], [-9.721, 0.0, 0.0], [0.0, 0.0, 57.6]], "symbols": "Mg Bi Ba Bi Mg Mg Bi Ba Bi Mg Mg Bi Ba Bi Mg Mg Bi Ba Bi Mg Mg Bi Ba Bi Mg Mg Bi Ba Bi Mg Mg Bi Ba Bi Mg Mg Bi Ba Bi Mg Mg Bi Ba Bi Mg Mg Bi Ba Bi Mg Mg Bi Ba Bi Mg Mg Bi Ba Bi Mg Ga As Al As Ga As Al As Ga As Al As Ga As Al As Ga As Al As Ga As Al As Ga As Al As Ga As Al As Ga As Al As Ga As Al As Ga As Al As Ga As Al As Ga As Al As Ga As Al As Ga As Al As Ga As Al As Ga As Al As Ga As Al As Ga As Al As Ga As Al As Ga As Al As Ga As Al As Ga As Al As Ga As Al As", "substrate_atoms": 60, "positions_from_the_learned_potential_A": [[-2.43, 4.9, 6.65], [-4.86, 6.36, 6.94], [-2.43, 8.95, 7.23], [-2.43, 2.22, 7.47], [-4.86, 3.63, 8.38], [-4.86, 6.78, 9.88], [-2.43, 8.27, 10.73], [-2.43, 1.61, 11.02], [-4.86, 4.19, 11.27], [-2.43, 5.66, 12.1], [-2.43, 8.73, 13.68], [-2.43, 0.94, 14.51], [-4.86, 3.52, 14.76], [-2.43, 6.1, 15.02], [-4.86, 7.57, 15.85], [-2.43, 1.38, 17.43], [-4.86, 2.85, 18.26], [-2.43, 5.43, 18.51], [-4.86, 8.02, 18.77], [-4.86, 0.22, 19.6], [-4.86, 3.3, 21.18], [-2.43, 4.76, 22.01], [-4.89, 7.36, 22.3], [-4.8, 0.59, 22.48], [-2.43, 2.12, 23.22], [-2.47, 5.34, 25.04], [-5.06, 6.82, 25.78], [-2.27, 9.06, 26.07], [-2.62, 2.69, 26.16], [-5.07, 4.04, 26.84], [-7.29, 4.9, 6.65], [-0.0, 6.36, 6.94], [-7.29, 8.95, 7.23], [-7.29, 2.22, 7.47], [-0.0, 3.63, 8.38], [0.0, 6.78, 9.88], [-7.29, 8.27, 10.73], [-7.29, 1.61, 11.02], [-0.0, 4.19, 11.27], [-7.29, 5.66, 12.1], [-7.29, 8.73, 13.68], [-7.29, 0.94, 14.51], [-0.0, 3.52, 14.76], [-7.29, 6.1, 15.02], [0.0, 7.57, 15.85], [-7.29, 1.38, 17.43], [0.0, 2.85, 18.26], [-7.29, 5.43, 18.51], [-0.0, 8.02, 18.77], [0.0, 0.22, 19.6], [-0.0, 3.3, 21.18], [-7.29, 4.76, 22.01], [0.04, 7.31, 22.33], [-0.04, 0.64, 22.56], [-7.26, 2.05, 23.12], [-7.25, 5.07, 24.87], [0.17, 6.38, 26.21], [-0.11, 0.06, 26.53], [-7.09, 2.26, 25.89], [0.13, 3.55, 26.34], [-5.09, 3.5, 50.23], [0.21, 6.0, 50.95], [1.02, 5.01, 48.84], [-6.27, 4.97, 48.72], [-5.34, 3.82, 46.73], [0.14, 6.1, 46.78], [1.03, 5.0, 44.77], [-6.26, 4.96, 44.77], [-5.35, 3.84, 42.78], [0.13, 6.13, 42.78], [1.03, 5.0, 40.8], [-6.26, 4.96, 40.8], [-5.35, 3.84, 38.81], [0.13, 6.13, 38.81], [1.03, 5.0, 36.82], [-6.26, 4.96, 36.82], [-5.35, 3.84, 34.84], [0.13, 6.13, 34.84], [1.03, 4.98, 32.87], [-6.27, 5.03, 32.92], [-5.4, 3.9, 30.97], [0.16, 6.1, 30.88], [1.0, 5.06, 28.83], [-6.28, 4.86, 28.96], [-2.06, 5.82, 50.23], [-6.47, 8.32, 50.95], [-5.67, 7.32, 48.84], [-3.23, 7.29, 48.72], [-2.3, 6.14, 46.73], [-6.54, 8.41, 46.78], [-5.66, 7.31, 44.77], [-3.22, 7.28, 44.77], [-2.31, 6.16, 42.78], [-6.55, 8.44, 42.78], [-5.66, 7.31, 40.8], [-3.22, 7.28, 40.8], [-2.31, 6.16, 38.81], [-6.55, 8.44, 38.81], [-5.66, 7.31, 36.82], [-3.22, 7.28, 36.82], [-2.31, 6.16, 34.84], [-6.55, 8.44, 34.84], [-5.67, 7.37, 32.78], [-3.23, 7.28, 32.86], [-2.26, 6.15, 30.91], [-6.5, 8.42, 30.65], [-5.35, 7.04, 28.81], [-2.96, 7.13, 28.79], [-8.13, 1.19, 50.23], [-2.83, 3.69, 50.95], [-2.02, 2.69, 48.84], [0.42, 2.66, 48.72], [-8.38, 1.51, 46.73], [-2.9, 3.78, 46.78], [-2.01, 2.68, 44.77], [0.43, 2.65, 44.77], [-8.38, 1.53, 42.78], [-2.91, 3.81, 42.78], [-2.01, 2.68, 40.8], [0.43, 2.65, 40.8], [-8.38, 1.53, 38.81], [-2.91, 3.81, 38.81], [-2.01, 2.68, 36.82], [0.43, 2.65, 36.82], [-8.38, 1.53, 34.84], [-2.91, 3.81, 34.84], [-2.02, 2.69, 32.84], [0.41, 2.64, 32.85], [-8.45, 1.54, 30.82], [-2.98, 3.84, 30.88], [-2.06, 2.59, 29.0], [0.33, 2.68, 28.87], [0.98, 8.13, 50.23], [-5.86, 1.37, 50.95], [-5.06, 0.38, 48.84], [-2.62, 0.34, 48.72], [0.73, 8.45, 46.73], [-5.93, 1.47, 46.78], [-5.05, 0.37, 44.77], [-2.61, 0.33, 44.77], [0.73, 8.47, 42.78], [-5.95, 1.5, 42.78], [-5.05, 0.37, 40.8], [-2.61, 0.33, 40.8], [0.73, 8.47, 38.81], [-5.95, 1.5, 38.81], [-5.05, 0.37, 36.82], [-2.61, 0.33, 36.82], [0.73, 8.47, 34.84], [-5.95, 1.5, 34.84], [-5.03, 0.35, 32.91], [-2.58, 0.33, 32.84], [0.77, 8.43, 30.85], [-6.01, 1.55, 30.99], [-4.84, 0.03, 29.59], [-2.59, 0.24, 28.86]], "relaxed_positions_A": [[-2.43, 4.9, 6.65], [-4.86, 6.36, 6.94], [-2.43, 8.95, 7.23], [-2.43, 2.22, 7.47], [-4.86, 3.63, 8.38], [-4.86, 6.78, 9.88], [-2.43, 8.27, 10.73], [-2.43, 1.61, 11.02], [-4.86, 4.19, 11.27], [-2.43, 5.66, 12.1], [-2.43, 8.73, 13.68], [-2.43, 0.94, 14.51], [-4.86, 3.52, 14.76], [-2.43, 6.1, 15.02], [-4.86, 7.57, 15.85], [-2.43, 1.38, 17.43], [-4.86, 2.85, 18.26], [-2.43, 5.43, 18.51], [-4.86, 8.02, 18.77], [-4.86, 0.22, 19.6], [-4.86, 3.3, 21.18], [-2.43, 4.76, 22.01], [-4.88, 7.36, 22.28], [-4.78, 0.58, 22.47], [-2.43, 2.12, 23.23], [-2.47, 5.34, 25.04], [-5.06, 6.83, 25.77], [-2.29, 9.08, 26.06], [-2.63, 2.7, 26.17], [-5.09, 4.05, 26.83], [-7.29, 4.9, 6.65], [-0.0, 6.36, 6.94], [-7.29, 8.95, 7.23], [-7.29, 2.22, 7.47], [-0.0, 3.63, 8.38], [0.0, 6.78, 9.88], [-7.29, 8.27, 10.73], [-7.29, 1.61, 11.02], [0.0, 4.19, 11.27], [-7.29, 5.66, 12.1], [-7.29, 8.73, 13.68], [-7.29, 0.94, 14.51], [0.0, 3.52, 14.76], [-7.29, 6.1, 15.02], [0.0, 7.57, 15.85], [-7.29, 1.38, 17.43], [0.0, 2.85, 18.26], [-7.29, 5.43, 18.51], [0.0, 8.02, 18.77], [0.0, 0.22, 19.6], [0.0, 3.3, 21.18], [-7.29, 4.76, 22.01], [0.05, 7.31, 22.32], [-0.03, 0.64, 22.56], [-7.24, 2.02, 23.12], [-7.27, 5.09, 24.86], [0.18, 6.4, 26.22], [-0.11, 0.06, 26.52], [-7.11, 2.26, 25.89], [0.12, 3.56, 26.35], [-5.11, 3.52, 50.25], [0.2, 6.02, 50.96], [1.0, 5.02, 48.86], [-6.28, 4.99, 48.74], [-5.36, 3.84, 46.75], [0.13, 6.11, 46.79], [1.01, 5.01, 44.79], [-6.27, 4.98, 44.79], [-5.36, 3.86, 42.8], [0.12, 6.14, 42.8], [1.01, 5.01, 40.81], [-6.27, 4.98, 40.81], [-5.36, 3.86, 38.83], [0.12, 6.14, 38.83], [1.01, 5.01, 36.84], [-6.27, 4.98, 36.84], [-5.36, 3.86, 34.86], [0.12, 6.14, 34.86], [1.02, 4.99, 32.87], [-6.28, 5.03, 32.93], [-5.4, 3.9, 30.98], [0.14, 6.12, 30.89], [0.98, 5.06, 28.84], [-6.3, 4.86, 28.96], [-2.07, 5.84, 50.25], [-6.49, 8.33, 50.96], [-5.68, 7.34, 48.86], [-3.24, 7.31, 48.74], [-2.32, 6.16, 46.75], [-6.56, 8.43, 46.79], [-5.67, 7.33, 44.79], [-3.23, 7.3, 44.79], [-2.32, 6.17, 42.8], [-6.57, 8.46, 42.8], [-5.67, 7.33, 40.81], [-3.23, 7.3, 40.81], [-2.32, 6.17, 38.83], [-6.57, 8.46, 38.83], [-5.67, 7.33, 36.84], [-3.23, 7.3, 36.84], [-2.32, 6.17, 34.86], [-6.57, 8.46, 34.86], [-5.68, 7.38, 32.8], [-3.23, 7.29, 32.88], [-2.28, 6.18, 30.91], [-6.52, 8.44, 30.66], [-5.36, 7.04, 28.83], [-2.98, 7.15, 28.78], [-8.15, 1.21, 50.25], [-2.84, 3.7, 50.96], [-2.04, 2.71, 48.86], [0.4, 2.68, 48.74], [-8.4, 1.53, 46.75], [-2.91, 3.8, 46.79], [-2.03, 2.7, 44.79], [0.41, 2.67, 44.79], [-8.4, 1.54, 42.8], [-2.92, 3.83, 42.8], [-2.03, 2.7, 40.81], [0.41, 2.67, 40.81], [-8.4, 1.54, 38.83], [-2.92, 3.83, 38.83], [-2.03, 2.7, 36.84], [0.41, 2.67, 36.84], [-8.4, 1.54, 34.86], [-2.92, 3.83, 34.86], [-2.03, 2.71, 32.85], [0.41, 2.65, 32.86], [-8.46, 1.55, 30.83], [-2.99, 3.87, 30.88], [-2.06, 2.6, 29.0], [0.33, 2.68, 28.88], [0.97, 8.15, 50.25], [-5.88, 1.39, 50.96], [-5.07, 0.39, 48.86], [-2.63, 0.36, 48.74], [0.72, 8.47, 46.75], [-5.95, 1.48, 46.79], [-5.06, 0.38, 44.79], [-2.63, 0.35, 44.79], [0.71, 8.49, 42.8], [-5.96, 1.51, 42.8], [-5.06, 0.38, 40.81], [-2.63, 0.35, 40.81], [0.71, 8.49, 38.83], [-5.96, 1.51, 38.83], [-5.06, 0.38, 36.84], [-2.63, 0.35, 36.84], [0.71, 8.49, 34.86], [-5.96, 1.51, 34.86], [-5.04, 0.37, 32.92], [-2.59, 0.34, 32.85], [0.75, 8.45, 30.85], [-6.02, 1.56, 30.99], [-4.82, 0.02, 29.61], [-2.59, 0.26, 28.85]], "largest_force_eV_per_A": 0.024}, "notes_on_the_results": {"warnings": ["The comparison with measurements had no search of the whole zone, and took every spin–orbit shift from r²SCAN, so it doesn't test how the edges of BaMg₂Bi₂ are found here."]}, "run_times": ["structure search with the learned potential PET-MAD and D3 (156 atoms): 334 s on 16 vCPUs (AMD EPYC).", "r²SCAN+rVV10 potentials and edges of a bulk crystal in our DFT code, 2 runs (4 to 5 atoms): 4 to 7 s each on 16 vCPUs (AMD EPYC, Intel Xeon).", "HSE06 band edges of a bulk crystal in our DFT code, 2 runs (4 to 5 atoms): 9 s each on 16 vCPUs (AMD EPYC).", "r²SCAN+rVV10 relaxation of a slab in our DFT code, 5 runs (60 to 156 atoms): 78 to 353 s each on 16 vCPUs (AMD EPYC, Intel Xeon).", "r²SCAN+rVV10 single point of a slab in our DFT code, 5 runs (60 to 156 atoms): 24 to 260 s each on 16 vCPUs (AMD EPYC, Intel Xeon).", "HSE06 band edges of BaMg₂Bi₂, at listed points and over the zone, in our DFT code (5 atoms): 14 s on 16 vCPUs (Intel Xeon).", "HSE06 band edges of BaMg₂Bi₂ over the zone, without and with spin–orbit coupling, each started from r²SCAN, in our DFT code (5 atoms): 392 s on 16 vCPUs (Intel Xeon).", "HSE06 band edges of AlGaAs₂, at listed points and over the zone, in our DFT code (4 atoms): 11 s on 16 vCPUs (AMD EPYC)."]}